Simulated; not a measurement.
{"series": "Thermal ALD from RuF5 and Si2H6", "what_changes": "the film or its face", "about": "These values are gathered from the members' own records, and the series may have further members that aren't given here. A pair of members is compared in the methods that have both. The methods disagree on it if two put it in opposite orders, each by more than any stated margin, and it's otherwise too close to tell if one is within that margin. Signs are counted likewise. A percentage is null where the mean size is within the margin. Agreement between methods doesn't show that they're right.", "quantities": [{"quantity": "the lowest temperature at which the film grows, limited or not, in K", "methods_and_checks": ["Our own mean-field simulations of thermal ALD on one face of the film, every 25 °C from 50 to 650 °C, with rate constants from plane-wave DFT: rev-vdW-DF2's structures and vibrations, and each functional's single points. Doses are 10 Pa of the precursor for 2 s and 100 Pa of each co-reactant for 10 s. optB88-vdW is close kin to rev-vdW-DF2, and RPBE has no dispersion, which can give a molecule a false barrier to landing. The model has only the film's own surface and buries free carbon only where a quantity says so, so it can miss the decomposition that ends a real window. It assumes that by-products never return, so that an uphill cycle can run, that a dose of Si or B limits itself, and that just one layer of a compound film can react in a cycle, and mixes freely. It also assumes that H and a co-reactant's own species don't crowd the precursor's, though in DFT's layers they do. Many windows rest on that, so a note gives rev-vdW-DF2's value with shared crowding where it differs. Each cycle has its own list of steps, whose choice can change a carbon-bearing precursor's growth hundreds of times, and decide whether there is any. A full layer can jam, since a step's products need their whole size in it, which can give a false lack of growth. Growth can be very sensitive to those sizes: making one residue 7% smaller cut one cycle's a hundredfold, and giving fragments that differ only in H their own sizes, in place of one, moved some onsets by over 200 K, in several functionals alike. Growth counts as the film's where it's near its composition, the precursor doesn't go on depositing with its residues, and no one foreign solid stays favoured, with over one atom a nm² of its foreign elements on the face, through all the doses (in unlimited growth, the precursor's) of the last cycle, or of most of the last ones where they swing. One usually is after some dose, so a real film may be impure. Growth doesn't count as self-limited where a longer dose of the precursor, or of a co-reactant with Al or Zn, was found to raise the deposit steeply, to several layers. All four functionals put every checked deposition from a halide, a carbonyl or RuO4 too far uphill, by about half of its enthalpy's mean size, so a lack of growth, or etching, may be false even where they agree. This model missed our pass mark against published processes (70% of each outcome right, and temperatures within 50 K, better than guessing their median and 75% in order). So did an earlier version, whose cases guided its changes. It ran at its own doses, on flat faces, and is fitted to no case, but wasn't built blind to any. Growth counted, self-limited or not, at any temperature that the paper tried, unless one foreign solid stayed favoured. The figures are rev-vdW-DF2's. Its new cases are too few for a pass. Of 6 processes that grew the metal, it grew it in 3, but all of those are just old cases with one more dose. In 6 that grew an oxide or a nitride, it grew no metal, but nothing else either. For 7 precursors, its temperatures of decomposition were a mean 219 K from the published ones (42% of the absolute temperature; +162 K with its sign), or 120 K (23%; +40 K) if their carbon can become graphite, against 85 K for guessing their median. Many of the published ones are only upper bounds, and one is disputed. On the old cases, which are no test of the changes, it grew the metal in 19 of the 24 that did (RPBE in 4, and rev-vdW-DF2 in 2 if every adsorbate crowds every other), and wrongly in 3 of the 11 that didn't. It was off by 78 K (16%; +58 K) in 18 lowest reported temperatures of growth, against 47 K for guessing, and by 267 K (50%; +255 K) in 8 of decomposition, or 126 K (24%; +37 K) with graphite, against 86 K. Temperatures outside 50 to 650 °C count as those ends, and without graphite 9 of the 15 precursors didn't decompose below 650 °C. Most of the processes that grew the metal burn the ligands of Ru, Rh or Ir, and none confirms the model's growth from a chloride, or of a silicide or an aluminide. The model also missed our pass mark on published processes for Co, Cu, Ni, Pt, W and four nitrides, with no silicide or aluminide among them. They were listed beforehand, but the model was then changed after runs on closely related cycles, and a few weren't calculated. In rev-vdW-DF2 it grew the metal in 13 of 15 that did (7 if every adsorbate crowds every other, and 4 in RPBE), though two of those were only a Cu precursor's own decomposition. The count stayed at 13 until more of nitrogen's steps were added, which made it 14, but that came after these results had been seen, so the gain is no test. It grew the metal in just 2 of 12 more that had been set aside as poorer tests. It grew a conducting nitride in 2 of 10 that did, and only from 450 °C. Of 28 that gave an oxide, another nitride or nothing, it wrongly grew the conductor in 11 (4 with that crowding), and nothing in 14. With O₂ or O₃ as the only co-reactant, all 12 processes of Co, Cu, Ni and W really gave oxides, but it gave the metal in 7. It was off by a mean 122 K (23% of the absolute temperature; +89 K with its sign) in 11 lowest reported temperatures of growth, most of all on the nitrides, against 79 K for guessing their median. In 11 temperatures of decomposition, many only bounds and none on Cu or Ni, it was off by 264 K (51%; +264 K), or 135 K (26%; +84 K) with graphite, against 66 K. Those figures count as 650 °C the 2 that didn't grow below that, and the 7 that didn't decompose (1 with graphite)."], "members": [{"member": "CsCl-type RuSi(110)", "note": "None up to 923 K in r²SCAN+rVV10, optB88-vdW and RPBE. With shared crowding, none. At 100 °C in rev-vdW-DF2 the deposit's ratio of Si to Ru is over an eighth off 1, so some or all of it is another silicide or the metal, though it counts as RuSi. RuF4 (which is assumed to be as volatile as RhF4) leaves as fast as its vapour pressure in the model allows at 100 °C in rev-vdW-DF2; 175 °C in r²SCAN+rVV10; 150 to 200 °C in optB88-vdW. That rate is an upper bound, and the pressure can be several powers of ten off, so any etching, onset or end of growth there is unsure. In rev-vdW-DF2 at 125 to 400 °C a dose converts or removes nearly all of the main solid in the one layer within reach, so with a deeper reach it might go on. Near or below the simulated amounts of F*, DFT's layers rebuild the face or react, so their saturation is unsure, and a real face may go on reacting."}, {"member": "Ru(0001)", "note": "With shared crowding, none. How much of it would form wasn't calculated. The model keeps such atoms on top, for another dose to remove, so a real film may be less pure, or that solid. RuF4 (which is assumed to be as volatile as RhF4) leaves as fast as its vapour pressure in the model allows at 100 to 150 °C in rev-vdW-DF2; 175 to 225 °C in r²SCAN+rVV10; 150 to 200 °C in optB88-vdW. That rate is an upper bound, and the pressure can be several powers of ten off, so any etching, onset or end of growth there is unsure."}]}, {"quantity": "the width of the film's window of self-limited growth up to 400 °C, in K (25 for each temperature in it)", "methods_and_checks": ["Our own mean-field simulations of thermal ALD on one face of the film, every 25 °C from 50 to 650 °C, with rate constants from plane-wave DFT: rev-vdW-DF2's structures and vibrations, and each functional's single points. Doses are 10 Pa of the precursor for 2 s and 100 Pa of each co-reactant for 10 s. optB88-vdW is close kin to rev-vdW-DF2, and RPBE has no dispersion, which can give a molecule a false barrier to landing. The model has only the film's own surface and buries free carbon only where a quantity says so, so it can miss the decomposition that ends a real window. It assumes that by-products never return, so that an uphill cycle can run, that a dose of Si or B limits itself, and that just one layer of a compound film can react in a cycle, and mixes freely. It also assumes that H and a co-reactant's own species don't crowd the precursor's, though in DFT's layers they do. Many windows rest on that, so a note gives rev-vdW-DF2's value with shared crowding where it differs. Each cycle has its own list of steps, whose choice can change a carbon-bearing precursor's growth hundreds of times, and decide whether there is any. A full layer can jam, since a step's products need their whole size in it, which can give a false lack of growth. Growth can be very sensitive to those sizes: making one residue 7% smaller cut one cycle's a hundredfold, and giving fragments that differ only in H their own sizes, in place of one, moved some onsets by over 200 K, in several functionals alike. Growth counts as the film's where it's near its composition, the precursor doesn't go on depositing with its residues, and no one foreign solid stays favoured, with over one atom a nm² of its foreign elements on the face, through all the doses (in unlimited growth, the precursor's) of the last cycle, or of most of the last ones where they swing. One usually is after some dose, so a real film may be impure. Growth doesn't count as self-limited where a longer dose of the precursor, or of a co-reactant with Al or Zn, was found to raise the deposit steeply, to several layers. All four functionals put every checked deposition from a halide, a carbonyl or RuO4 too far uphill, by about half of its enthalpy's mean size, so a lack of growth, or etching, may be false even where they agree. This model missed our pass mark against published processes (70% of each outcome right, and temperatures within 50 K, better than guessing their median and 75% in order). So did an earlier version, whose cases guided its changes. It ran at its own doses, on flat faces, and is fitted to no case, but wasn't built blind to any. Growth counted, self-limited or not, at any temperature that the paper tried, unless one foreign solid stayed favoured. The figures are rev-vdW-DF2's. Its new cases are too few for a pass. Of 6 processes that grew the metal, it grew it in 3, but all of those are just old cases with one more dose. In 6 that grew an oxide or a nitride, it grew no metal, but nothing else either. For 7 precursors, its temperatures of decomposition were a mean 219 K from the published ones (42% of the absolute temperature; +162 K with its sign), or 120 K (23%; +40 K) if their carbon can become graphite, against 85 K for guessing their median. Many of the published ones are only upper bounds, and one is disputed. On the old cases, which are no test of the changes, it grew the metal in 19 of the 24 that did (RPBE in 4, and rev-vdW-DF2 in 2 if every adsorbate crowds every other), and wrongly in 3 of the 11 that didn't. It was off by 78 K (16%; +58 K) in 18 lowest reported temperatures of growth, against 47 K for guessing, and by 267 K (50%; +255 K) in 8 of decomposition, or 126 K (24%; +37 K) with graphite, against 86 K. Temperatures outside 50 to 650 °C count as those ends, and without graphite 9 of the 15 precursors didn't decompose below 650 °C. Most of the processes that grew the metal burn the ligands of Ru, Rh or Ir, and none confirms the model's growth from a chloride, or of a silicide or an aluminide. The model also missed our pass mark on published processes for Co, Cu, Ni, Pt, W and four nitrides, with no silicide or aluminide among them. They were listed beforehand, but the model was then changed after runs on closely related cycles, and a few weren't calculated. In rev-vdW-DF2 it grew the metal in 13 of 15 that did (7 if every adsorbate crowds every other, and 4 in RPBE), though two of those were only a Cu precursor's own decomposition. The count stayed at 13 until more of nitrogen's steps were added, which made it 14, but that came after these results had been seen, so the gain is no test. It grew the metal in just 2 of 12 more that had been set aside as poorer tests. It grew a conducting nitride in 2 of 10 that did, and only from 450 °C. Of 28 that gave an oxide, another nitride or nothing, it wrongly grew the conductor in 11 (4 with that crowding), and nothing in 14. With O₂ or O₃ as the only co-reactant, all 12 processes of Co, Cu, Ni and W really gave oxides, but it gave the metal in 7. It was off by a mean 122 K (23% of the absolute temperature; +89 K with its sign) in 11 lowest reported temperatures of growth, most of all on the nitrides, against 79 K for guessing their median. In 11 temperatures of decomposition, many only bounds and none on Cu or Ni, it was off by 264 K (51%; +264 K), or 135 K (26%; +84 K) with graphite, against 66 K. Those figures count as 650 °C the 2 that didn't grow below that, and the 7 that didn't decompose (1 with graphite)."], "members": [{"member": "CsCl-type RuSi(110)", "note": "With shared crowding, 0 K. At 100 °C in rev-vdW-DF2 the deposit's ratio of Si to Ru is over an eighth off 1, so some or all of it is another silicide or the metal, though it counts as RuSi. RuF4 (which is assumed to be as volatile as RhF4) leaves as fast as its vapour pressure in the model allows at 100 °C in rev-vdW-DF2; 175 °C in r²SCAN+rVV10; 150 to 200 °C in optB88-vdW. That rate is an upper bound, and the pressure can be several powers of ten off, so any etching, onset or end of growth there is unsure. In rev-vdW-DF2 at 125 to 400 °C a dose converts or removes nearly all of the main solid in the one layer within reach, so with a deeper reach it might go on. Near or below the simulated amounts of F*, DFT's layers rebuild the face or react, so their saturation is unsure, and a real face may go on reacting.", "rev-vdW-DF2": 25.0, "r²SCAN+rVV10": 0.0, "optB88-vdW": 0.0, "RPBE": 0.0}, {"member": "Ru(0001)", "note": "With shared crowding, 0 K. The model keeps such atoms on top, for another dose to remove, so a real film may be less pure, or that solid. RuF4 (which is assumed to be as volatile as RhF4) leaves as fast as its vapour pressure in the model allows at 100 to 150 °C in rev-vdW-DF2; 175 to 225 °C in r²SCAN+rVV10; 150 to 200 °C in optB88-vdW. That rate is an upper bound, and the pressure can be several powers of ten off, so any etching, onset or end of growth there is unsure."}]}]}